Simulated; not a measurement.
{"series": "Pairs of Cl on a site of O with a defect on a site of Cu in cuprite Cu2O, at the charge +1", "what_changes": "the partner", "about": "These values are gathered from the members' own records, and the series may have further members that aren't given here. A pair of members is compared in the methods that have both. The methods disagree on it if two put it in opposite orders, each by more than any stated margin, and it's otherwise too close to tell if one is within that margin. Signs are counted likewise. A percentage is null where the mean size is within the margin. Agreement between methods doesn't show that they're right.", "quantities": [{"quantity": "the relaxation volume with the Fermi level tied to the conduction band's edge, in Å³", "methods_and_checks": ["Plane-wave PAW DFT, from supercells' stresses, with each method on its own lattice. Against measurements, and as a share of their mean size, HSE06 missed the volumes of 12 dopants in Si, Ge, GaAs and diamond by 20% on average, the pressure shifts of 16 levels in Si, Ge, GaAs and InP by 19%, and the traceless dipoles of 6 defects in Si and diamond by 26%, with every clear sign right. Most of those levels' shifts are largely the band's own. No other host was checked, and so no oxide or nitride."], "members": [{"member": "Na on a site of Cu", "HSE06": 31.3, "DD-r²SCAN": 29.1, "HSEsol": 29.5}, {"member": "Zn on a site of Cu", "HSE06": 25.3, "DD-r²SCAN": 21.8, "r²SCAN": 17.9, "HSEsol": 22.6}], "agreement": {"margin": 0.7, "all methods": {"on_each_member's_sign": {"agree": 2, "disagree": 0}, "on_each_pair's_order": {"agree": 1, "disagree": 0}}, "DD-r²SCAN against HSE06": {"on_each_member's_sign": {"agree": 2, "disagree": 0}, "on_each_pair's_order": {"agree": 1, "disagree": 0}, "mean_difference": -2.85, "mean_absolute_difference_as_percent_of_the_mean_size": 10.1, "mean_absolute_difference_in_changes_between_members_as_percent_of_their_mean_size": 21.7}, "HSEsol against HSE06": {"on_each_member's_sign": {"agree": 2, "disagree": 0}, "on_each_pair's_order": {"agree": 1, "disagree": 0}, "mean_difference": -2.25, "mean_absolute_difference_as_percent_of_the_mean_size": 8.0, "mean_absolute_difference_in_changes_between_members_as_percent_of_their_mean_size": 15.0}}}]}